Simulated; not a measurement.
{"formula": "SrIrB", "space_group": "Cmce", "property": "orbital make-up of the electronic states", "method": {"name": "r²SCAN, with Löwdin's projections of the states", "program": "our DFT code", "known_error": "In our tests on 61 crystals, our DFT code and VASP agreed within 0.05 eV on a centre and 1 point on a share nine times in ten, but another choice of orbitals often changes a share by 10 to 60% of itself, and typically moves a centre by 0.1 eV, or by 0.3 for an early metal's d and 0.7 for a metal's p."}, "notes": ["Our DFT code projects the states on free atoms' orbitals, made orthogonal by Löwdin's method, and our own script averages over energy, so counts and shares are approximate.", "A shell's centre is the mean energy of the middle 80% of its filled states, over all its element's atoms, and its marks are the means around their 10% and 90% points. Its count includes its share of the bonds, so a formally empty shell has one too.", "Energies are from the Fermi level, and states are counted down to −12 eV, or −17 for B 2p. A shell may have gaps between its marks, so its centre is a mean and needn't be a level. Weight in a distant band can pull a mark far out, and the centre too.", "Densities of states are of both spins, and are converged to about 5%, except beside narrow peaks and in dips. Those at the Fermi level are averaged over about 0.1 eV, so beside a steep edge they take in its tail.", "The rest of the states lies in shells that aren't named, such as most elements' outer s, or in no orbital, as between the atoms. Most metals' empty p shells aren't projected on, so their neighbours' counts and shares take in part of that weight.", "The empty d shell of Sr is projected on for the shares, and not for the counts.", "The d shell of Sr is wide enough to take in part of the neighbours' states, so its weight at the Fermi level can be too high.", "These states are calculated without spin–orbit coupling, which would split Ir 5d."], "values": {"filled_shells": {"Ir 5d": {"electrons_per_atom": 8.1, "centre_eV": -2.97, "lower_mark_eV": -5.6, "upper_mark_eV": -1.6}, "B 2p": {"electrons_per_atom": 2.6, "centre_eV": -3.36, "lower_mark_eV": -5.4, "upper_mark_eV": -0.8}}, "states_at_the_fermi_level_per_eV_per_atom": 0.27, "mean_states_per_eV_per_atom_in_ranges_from_the_fermi_level": {"−1.5 to 0 eV": 0.32, "−0.3 to 0 eV": 0.24, "0 to 0.3 eV": 0.34, "0 to 1.5 eV": 0.41}, "shares_at_the_fermi_level_percent": {"B 2p": 35, "Ir 5d": 26, "Sr 4d": 21, "the rest": 19}, "states_at_the_fermi_level_per_eV_per_atom_of_its_element": {"Sr 4d": 0.17, "Ir 5d": 0.21, "B 2p": 0.28}}, "structure": {"cell": {"a": 9.496, "b": 7.079, "c": 7.041}, "sites": [["Sr", "8d", 0.1886, 0, 0], ["Ir", "8f", 0, 0.1384, 0.3632], ["B", "8f", 0, 0.1547, 0.6575]], "relaxed_in": "r²SCAN", "starting_structure": "a guess, made by putting other elements into another crystal's structure, and relaxing or resizing it with learned potentials"}, "ground_state": {"method": "r²SCAN", "program": "our DFT code", "energy_above_hull_meV_per_atom": 14, "magnetic_order": "none"}, "notes_on_the_results": {"notes": ["Within 1.5 eV of the Fermi level the density of states, per eV and atom and averaged over about 0.1 eV, is highest (0.58) at +1.20 eV. Within 1.5 eV of the Fermi level it is lowest (0.17) at +0.85 eV."]}, "run_times": {"this_property": ["Our DFT code, r²SCAN single point with density of states, 2 runs (12 atoms, 180 k-points, 1,440-point k-mesh for the density of states): 30 to 33 s each on 16 vCPUs (AMD EPYC).", "Of these, the runs added for the analysis of the shells (methods run: r²SCAN) used 8.0 vCPU-minutes.", "Of these, the runs added for the analysis of the Fermi level (methods run: r²SCAN) used 8.8 vCPU-minutes.", "A calculation may also rest on runs that weren't added for it."]}}